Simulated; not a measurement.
{"material": "Pnma Ca₂Ge(100) on P4₁2₁2 TeO₂(101)", "family": "junctions of semiconductors and insulators", "design": {"substrate": "TeO2", "film": "Ca2Ge", "fit": 1}, "method": "One abrupt interface between two stoichiometric slabs in vacuum, at 0 K, with the film strained to the substrate. Each crystal was relaxed beforehand in r²SCAN+rVV10 in VASP. The learned potential PET-MAD ranked its faces and endings, and with D3 chose the arrangement, and but for a ferromagnet set the film's thinning and inner displacements and each slab's far face, which DFT holds as they are. r²SCAN+rVV10 in our DFT code (PAW, 480 eV, dipole correction) relaxed up to 6 Å on each side of the interface, and the same atoms of each slab alone, for up to three pairs of endings. The values are those of the pair with the highest work of separation less what its two cuts cost in the potential. Band edges are those of the unstrained bulk crystals in HSE06, plus any spin–orbit shift from r²SCAN in VASP, lined up by the atoms' potentials in each slab's middle, and followed to the interface along any field there.", "check_against_measurements": {"summary": "The valence offsets were compared with published measurements on 103 pairs, whatever face was measured, and the conduction offsets on 40, many of them derived from measured gaps. They were 0.91 and 0.93 eV off (root mean square). Half of the valence offsets were within 0.38 eV, but 19 missed by over 1 eV, and the worst by 3.9 eV. Sorted afterwards, those with a face that is said to be made neutral by a partly filled plane, or with a warning of a field, did no better than predicting no change, and those with a gap of over 6 eV were about 1.2 eV off. The work and the dipole are unchecked. About a fifth of the library was added after this comparison: most of its magnets, ordered alloys and semimetals, every crystal of over 24 atoms, and those with Pr, Nd or a noble gas.", "properties": {"valence offset": {"bar": "missed, with a mean error in a change of 0.92 eV, against a bar of 0.35 and 1.76 for predicting no change", "least_change_taken_as_resolved": "0.95 eV"}, "conduction offset": {"bar": "missed, with a mean error in a change of 0.70 eV, against a bar of 0.35 and 1.42 for predicting no change", "least_change_taken_as_resolved": "0.95 eV"}}}, "warnings": ["Nothing tests whether the two crystals would react, or whether this interface could be grown. Other faces, endings or oxygen contents can give very different values."], "caution": "Some of these results are doubtful; see the notes after them.", "substrate": {"formula": "TeO2", "space_group": "P4_12_12", "lattice_lengths_A": [4.776, 4.776, 7.6], "face": "(101)", "cells_in_the_ending": 1, "outer_planes_before_relaxing": "TeO₂, TeO at 0.9 Å, O at 1.2 Å, TeO at 1.7 Å", "hse06_gap_eV": 4.13, "spin_orbit_coupling_included": true, "bare_ionisation_energy_eV": 7.07, "bare_electron_affinity_eV": 2.94}, "film": {"formula": "Ca2Ge", "space_group": "Pnma", "lattice_lengths_A": [7.615, 4.823, 8.999], "face": "(100)", "cells_in_the_ending": 1, "outer_planes_before_relaxing": "Ca, Ca at 1.0 Å, Ge₂ at 1.8 Å, Ca at 2.5 Å", "hse06_gap_eV": 0.69, "spin_orbit_coupling_included": true, "bare_ionisation_energy_eV": 2.35, "bare_electron_affinity_eV": 1.66}, "fit": "1 cell of Ca₂Ge(100) on 1 of TeO₂(101), with [010] along [010], in 42.9 Å² and 96 atoms; the film is strained by −0.2% and −1.0% in the plane and +0.4% along its normal", "values": {"valence_offset_eV": 1.63, "conduction_offset_eV": -1.8, "work_of_separation_J_per_m2": 2.66, "shortest_distance_across_A": 2.24, "interface_dipole_eV": -3.09, "alignment": "straddling (type I), with the lower conduction edge in Ca₂Ge and the higher valence edge in Ca₂Ge"}, "standard_errors": {}, "definitions": {"valence_offset_eV": "The film's valence edge less the substrate's.", "conduction_offset_eV": "The film's conduction edge less the substrate's.", "work_of_separation_J_per_m2": "The energy to part the interface into two relaxed slabs, with the film still strained.", "shortest_distance_across_A": "The shortest distance between an atom of the substrate and one of the film.", "interface_dipole_eV": "How far joining raises the film's levels against the substrate's, from where a common vacuum level puts them."}, "search": ["the learned potential PET-MAD, with D3's dispersion, relaxed 32 placings, and has a work of separation of 2.34 J/m² for this one", "TeO₂ ends, before relaxing and in one cell of its face, in TeO₂, TeO at 0.9 Å, O at 1.2 Å, TeO at 1.7 Å", "Ca₂Ge ends, before relaxing and in one cell of its face, in Ca, Ca at 1.0 Å, Ge₂ at 1.8 Å, Ca at 2.5 Å"], "other_endings": [], "bonding": "shortest distance across 2.24 Å (Ca–O, the film's atom first); contacts within 1.17 times their covalent radii and 0.7 Å of both atoms' shortest: Ca–O 18.7 per nm² at 2.24–2.69 Å, Ge–Te 2.3 per nm² at 2.62 Å, Ca–Te 4.7 per nm² at 3.21–3.26 Å", "structure": {"cell_A": [[4.776, 0.0, 0.0], [0.0, 8.976, 0.0], [0.0, 0.0, 56.0]], "symbols": "Te O O O Te O O Te O O O Te Te O O O Te O O Te O O O Te Te O O O Te O O Te O O O Te Te O O O Te O O Te O O O Te Te O O O Te O O Te O O O Te Ca Ca Ge Ge Ca Ca Ca Ca Ge Ge Ca Ca Ca Ca Ge Ge Ca Ca Ca Ca Ge Ge Ca Ca Ca Ca Ge Ge Ca Ca Ca Ca Ge Ge Ca Ca", "substrate_atoms": 60, "positions_from_the_learned_potential_A": [[4.73, 7.47, 6.96], [0.72, 5.41, 7.1], [3.87, 0.23, 6.86], [4.03, 2.97, 7.36], [2.68, 1.7, 7.69], [3.37, 6.71, 8.04], [1.03, 8.15, 8.45], [0.17, 4.39, 8.58], [1.56, 3.12, 8.84], [1.62, 5.57, 9.73], [3.11, 1.05, 9.43], [2.27, 7.32, 9.72], [4.69, 1.4, 10.87], [0.66, 7.74, 11.03], [4.13, 3.18, 11.08], [3.63, 5.8, 11.59], [2.5, 4.29, 11.89], [3.54, 0.51, 12.1], [1.16, 1.86, 12.52], [0.11, 7.05, 12.72], [1.23, 5.57, 13.01], [1.73, 8.14, 13.53], [3.04, 3.69, 13.6], [2.28, 0.96, 13.73], [4.67, 3.95, 14.93], [0.66, 1.22, 15.06], [4.12, 5.74, 15.13], [3.62, 8.32, 15.65], [2.5, 6.83, 15.94], [3.54, 3.05, 16.14], [1.16, 4.4, 16.56], [0.11, 0.62, 16.76], [1.23, 8.11, 17.05], [1.73, 1.71, 17.57], [3.04, 6.23, 17.64], [2.28, 3.5, 17.77], [4.67, 6.49, 18.97], [0.66, 3.76, 19.1], [4.12, 8.29, 19.17], [3.62, 1.88, 19.69], [2.5, 0.4, 19.98], [3.54, 5.59, 20.18], [1.16, 6.94, 20.6], [0.09, 3.14, 20.79], [1.22, 1.66, 21.13], [1.7, 4.24, 21.6], [3.14, 8.87, 21.71], [2.3, 6.03, 21.81], [4.57, 8.83, 23.21], [0.61, 6.27, 23.2], [4.12, 1.73, 23.7], [3.33, 4.47, 23.71], [2.38, 2.86, 23.91], [3.3, 7.84, 24.08], [0.72, 8.94, 25.42], [4.72, 5.73, 24.88], [0.83, 4.02, 25.07], [1.63, 6.32, 25.9], [2.64, 2.52, 25.78], [2.17, 8.16, 26.59], [4.38, 7.14, 49.14], [4.37, 3.48, 48.68], [1.99, 5.38, 48.04], [4.39, 0.81, 47.56], [2.0, 8.29, 46.93], [2.0, 2.72, 46.06], [4.39, 5.94, 45.68], [4.39, 0.51, 44.58], [2.0, 7.87, 43.94], [4.38, 3.38, 43.87], [2.0, 4.98, 43.17], [2.0, 1.45, 42.14], [4.38, 7.19, 41.84], [4.38, 3.66, 40.81], [2.0, 5.26, 40.11], [4.39, 0.77, 40.05], [2.0, 8.15, 39.35], [1.99, 2.71, 38.32], [4.39, 5.94, 38.02], [4.39, 0.5, 36.99], [2.0, 7.87, 36.29], [4.38, 3.38, 36.22], [2.0, 4.98, 35.53], [2.0, 1.45, 34.5], [4.38, 7.19, 34.2], [4.38, 3.66, 33.17], [2.0, 5.26, 32.47], [4.35, 0.76, 32.47], [1.97, 8.13, 31.85], [2.04, 2.79, 30.59], [4.37, 5.78, 30.23], [4.34, 0.4, 29.33], [1.86, 7.48, 29.03], [4.5, 3.28, 28.76], [2.13, 4.41, 27.18], [0.06, 2.0, 26.04]], "relaxed_positions_A": [[4.73, 7.47, 6.96], [0.72, 5.41, 7.1], [3.87, 0.23, 6.86], [4.03, 2.97, 7.36], [2.68, 1.7, 7.69], [3.37, 6.71, 8.04], [1.03, 8.15, 8.45], [0.17, 4.39, 8.58], [1.56, 3.12, 8.84], [1.62, 5.57, 9.73], [3.11, 1.05, 9.43], [2.27, 7.32, 9.72], [4.69, 1.4, 10.87], [0.66, 7.74, 11.03], [4.13, 3.18, 11.08], [3.63, 5.8, 11.59], [2.5, 4.29, 11.89], [3.54, 0.51, 12.1], [1.16, 1.86, 12.52], [0.11, 7.05, 12.72], [1.23, 5.57, 13.01], [1.73, 8.14, 13.53], [3.04, 3.69, 13.6], [2.28, 0.96, 13.73], [4.67, 3.95, 14.93], [0.66, 1.22, 15.06], [4.12, 5.74, 15.13], [3.62, 8.32, 15.65], [2.5, 6.83, 15.94], [3.54, 3.05, 16.14], [1.16, 4.4, 16.56], [0.11, 0.62, 16.76], [1.23, 8.11, 17.05], [1.73, 1.71, 17.57], [3.04, 6.23, 17.64], [2.28, 3.5, 17.77], [4.67, 6.49, 18.97], [0.66, 3.76, 19.1], [4.12, 8.29, 19.17], [3.62, 1.88, 19.69], [2.5, 0.4, 19.98], [3.54, 5.59, 20.18], [1.16, 6.94, 20.6], [0.09, 3.19, 20.8], [1.21, 1.7, 21.14], [1.74, 4.26, 21.52], [3.02, 8.81, 21.7], [2.29, 6.03, 21.83], [4.83, 9.03, 23.0], [0.73, 6.2, 23.25], [4.08, 1.91, 23.28], [3.39, 4.59, 23.79], [2.37, 2.69, 23.86], [4.08, 8.45, 24.58], [1.5, 9.85, 24.15], [4.68, 5.59, 24.84], [0.65, 3.92, 25.4], [1.94, 6.18, 25.97], [2.82, 2.48, 25.7], [2.13, 7.84, 27.0], [4.57, 6.38, 49.33], [4.56, 2.72, 48.87], [2.18, 4.63, 48.24], [4.57, 0.06, 47.75], [2.19, 7.54, 47.12], [2.18, 1.97, 46.25], [4.57, 5.18, 45.87], [4.57, -0.24, 44.78], [2.18, 7.11, 44.13], [4.57, 2.63, 44.06], [2.18, 4.23, 43.37], [2.19, 0.7, 42.33], [4.57, 6.44, 42.04], [4.57, 2.9, 41.0], [2.18, 4.51, 40.3], [4.57, 0.02, 40.25], [2.18, 7.39, 39.54], [2.18, 1.95, 38.51], [4.57, 5.19, 38.21], [4.57, -0.26, 37.18], [2.18, 7.11, 36.48], [4.57, 2.63, 36.42], [2.18, 4.23, 35.72], [2.19, 0.7, 34.69], [4.57, 6.44, 34.39], [4.57, 2.9, 33.36], [2.18, 4.51, 32.66], [4.57, 0.05, 32.63], [2.17, 7.37, 32.01], [2.2, 1.87, 30.84], [4.56, 4.99, 30.46], [4.55, -0.62, 29.12], [2.16, 6.58, 29.29], [4.6, 2.37, 28.99], [2.18, 4.16, 27.04], [0.0, 1.39, 25.83]], "largest_force_eV_per_A": 0.074}, "notes_on_the_results": {"known_limit": "An outer plane is only partly filled on Ca₂Ge(100) (which keeps Ca of a plane of Ca₂). Such a face's bare levels may be far from a real surface's, and so may the line-up where the crystals hardly bond. The comparison with measurements didn't count these among its partly filled polar planes. The crystals have begun to react or mix, which the values include, where atoms have lost at least half of their shortest bonds to their own crystal and are bonded to the other: 2 O of TeO₂ (from Te to Ca) and 1 Te of TeO₂ (from O to Ge).", "warnings": ["The joined cell has next to no gap in r²SCAN, so the offsets depend on how the states there are filled.", "The interface has rearranged, moving an atom of Te in TeO₂ by 1.4 Å and an atom of Ca in Ca₂Ge by 2.6 Å. The work includes that, and another search could end elsewhere."]}, "run_times": ["structure search with the learned potential PET-MAD and D3 (96 atoms): 294 s on 16 vCPUs (AMD EPYC).", "r²SCAN+rVV10 potentials and edges of a bulk crystal in our DFT code, 2 runs (12 atoms): 5 to 6 s each on 16 vCPUs (AMD EPYC).", "HSE06 band edges of a bulk crystal in our DFT code, 2 runs (12 atoms): 10 s each on 16 vCPUs (AMD EPYC).", "r²SCAN+rVV10 relaxation of a slab in our DFT code, 3 runs (36 to 96 atoms): 36 to 939 s each on 16 vCPUs (AMD EPYC, Intel Xeon).", "r²SCAN+rVV10 single point of a slab in our DFT code, 3 runs (36 to 96 atoms): 36 to 178 s each on 16 vCPUs (AMD EPYC, Intel Xeon)."]}